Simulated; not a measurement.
{"formula": "Sc2Zn7", "space_group": "Cmcm", "property": "Bader charges", "method": {"name": "r²SCAN, with Bader's analysis of the density", "program": "our DFT code", "known_error": "In our tests on over 100 crystals, our DFT code's and VASP's mean charges of an element differed by 0.01 e in the median, and by about 0.3 e at most, in perchlorates, where our DFT code's match a calculation with all the electrons."}, "notes": ["Sites are numbered by element in the order of the structure's list, and are given only where an element's atoms differ by 0.05 e or more.", "A Bader charge is not an oxidation state: in a salt it's usually smaller, and in an alloy it also counts how the atoms share the space.", "Our own script averages the atoms' charges, and gives any maximum of the density on a bond between two like atoms of a non-metal or metalloid to those atoms.", "Electrons between the atoms, as in an electride, count as an atom's unless the density has a maximum there."], "values": {"mean_charges_e": {"Sc": 1.48, "Zn": -0.42}, "charges_of_unlike_sites_e": {"Zn1": -0.42, "Zn2": -0.51, "Zn3": -0.38}, "mean_basin_volumes_Å3": {"Sc": 12.0, "Zn": 16.7}}, "structure": {"cell": {"a": 8.589, "b": 5.091, "c": 12.888}, "sites": [["Sc", "8f", 0, 0.1613, 0.1227], ["Zn", "4c", 0, 0.6627, 0.25], ["Zn", "8g", 0.2489, 0.4132, 0.25], ["Zn", "16h", 0.1615, 0.3315, 0.5749]], "relaxed_in": "r²SCAN", "starting_structure": "a guess, made by putting other elements into another crystal's structure, and relaxing or resizing it with learned potentials"}, "ground_state": {"method": "r²SCAN", "program": "our DFT code", "energy_above_hull_meV_per_atom": 5, "magnetic_order": "none"}, "run_times": {"this_property": ["Our DFT code, r²SCAN single point with Bader charges (18 atoms, 384 k-points): 22 s on 16 vCPUs (AMD EPYC)."]}}